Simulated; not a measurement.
{"formula": "VW3P8", "space_group": "Cm", "property": "Bader charges", "method": {"name": "r²SCAN, with Bader's analysis of the density", "program": "our DFT code", "known_error": "In our tests on over 100 crystals, our DFT code's and VASP's mean charges of an element differed by 0.01 e in the median, and by about 0.3 e at most, in perchlorates, where our DFT code's match a calculation with all the electrons."}, "notes": ["Sites are numbered by element in the order of the structure's list, and are given only where an element's atoms differ by 0.05 e or more.", "A Bader charge is not an oxidation state: in a salt it's usually smaller, and in an alloy it also counts how the atoms share the space.", "Our own script averages the atoms' charges, and gives any maximum of the density on a bond between two like atoms of a non-metal or metalloid to those atoms.", "Electrons between the atoms, as in an electride, count as an atom's unless the density has a maximum there.", "The values leave out spin–orbit coupling."], "caution": "The crystal's structure or ground state is in some doubt; see the notes after the results.", "structure": {"cell": {"a": 8.482, "b": 3.175, "c": 12.96, "beta": 95.67}, "sites": [["V", "2a", 0, 0, 0], ["W", "2a", 0.1169, 0, 0.8001], ["W", "2a", 0.5042, 0, 0.503], ["W", "2a", 0.6112, 0, 0.2938], ["P", "2a", 0.1778, 0, 0.1572], ["P", "2a", 0.2082, 0, 0.4481], ["P", "2a", 0.4108, 0, 0.8555], ["P", "2a", 0.4317, 0, 0.1305], ["P", "2a", 0.6852, 0, 0.6644], ["P", "2a", 0.7066, 0, 0.9502], ["P", "2a", 0.9074, 0, 0.3464], ["P", "2a", 0.9363, 0, 0.6377]], "relaxed_in": "r²SCAN", "starting_structure": "a guess, made by putting other elements into another crystal's structure, and relaxing or resizing it with learned potentials"}, "values": {"mean_charges_e": {"V": 1.23, "W": 1.05, "P": -0.55}, "charges_of_unlike_sites_e": {"P1": -0.43, "P2": -0.64, "P3": -0.7, "P4": -0.44, "P5": -0.4, "P6": -0.72, "P7": -0.63, "P8": -0.41}, "mean_basin_volumes_Å3": {"V": 8.8, "W": 13.1, "P": 15.7}}, "ground_state": {"method": "r²SCAN", "program": "our DFT code", "energy_above_hull_meV_per_atom": 22, "magnetic_order": "ferromagnetic", "kind_of_order_is_decided_in_this_method": false}, "notes_on_the_results": {"notes": ["The remaining notes are on the crystal's structure and ground state.", "The magnetic order is undecided, since the lowest states are too close to rank with confidence. DFT often gives a metal weak moments that the real one lacks, so this one's may not be real."]}, "run_times": {"this_property": ["Our DFT code, r²SCAN single point with Bader charges (12 atoms, 588 k-points, spin-polarised): 1.7 min on 16 vCPUs (AMD EPYC)."]}}